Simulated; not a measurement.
{"subject": "Diffusion of S in place of Si, with one Si vacancy, along the coincidence interface of tetragonal MoSi2(110) with Ti-terminated TiN(111)", "series": ["Vacancies, alone or with a guest, diffusing along the coincidence interface of tetragonal MoSi2(110) with Ti-terminated TiN(111), in which the moving element changes", "Diffusion of S in place of Si, with one Si vacancy, along interfaces of MoSi2 (C11b), in which the liner or cap changes"], "method": "Plane-wave PAW r²SCAN, at a cutoff of 510 eV, with no spin–orbit coupling, zero-point energy, tunnelling or entropy. The periodic cell has 135 sites and one defect, 9.0 Å from its images. Its size is fixed, as are the atoms at its second interface, 13.6 Å away through the MoSi2 and 9.6 Å on the other side. The perfect crystal's cell has 81 sites, and meshes that are about as dense. The perfect crystal's lowest form was also relaxed in r²SCAN in a cell of 432 sites. That changes its lowest energy by -0.21 eV in r²SCAN, -0.15 eV in PBEsol and -0.17 eV in RPBE, and the segregation energies count from there. The perfect crystal's barriers are still the smaller cell's. A learned potential proposed the defect's forms and the hops between them, some of several atoms at once, from 4.5 Å into the MoSi2, where heights are negative, to 1.0 Å beyond the interface. The guest wasn't tried on the sites of the TiN or inside that, where it may lie lower. An optimiser of ours then relaxed on r²SCAN's forces the forms that might be lowest, and the forms and saddles of the lowest routes, aiming at 0.03 eV/Å, on 6 k-points and with a Gaussian smearing of 0.25 eV. Those runs had no spin. It passed by those of the host's hops that the potential, corrected by the case's DFT results, put about 0.3 eV or more under their route's top. Hops in which atoms pass from site to site in a ring round the cell, or that take an antisite about half its width from the rest of the defect, were left out. Each relaxed hop was traced from end to end, in steps that move no atom by more than about 1 Å, so a short one may have no points but its ends and its top. No frequencies were calculated. Each energy is a single point on 35 k-points, with a search for lower electronic states, extrapolated from a smearing of 0.15 eV. There the program solves a few k-points and interpolates to the rest, and the search's trials take a coarser mesh. The other methods are such single points on r²SCAN's deciding structures, on 35 k-points, scaled to their own volume of MoSi2: PBEsol (480 eV, lengths × 0.9978) and RPBE (480 eV, lengths × 1.0101). Lengths, charges and moments are r²SCAN's. A route is a chain of hops that carries S on without end, at least partly along the named direction, and its migration barrier is its highest point over that defect's lowest form. A guest and its vacancy or extra atom travel together, within about half the cell's width, so routes on which they part are left out. Of the host's atoms only Si was sent from site to site, so forms and routes with antisites weren't sought, though any that turned up count. They could raise or lower the barrier. Each migration barrier counts from the lowest state in its own cell, so where the interface binds the mover it can have a higher one than the crystal and still carry more.", "known_errors": "In random cases without a gap, a second search, twice as hard and on another potential, changed the easiest direction's value by 0.03 eV on average (2% of the mean value), and by over 0.1 eV in 4 of 32, and the other direction's by 0.02 eV on average (1% of the mean value), and by over 0.1 eV in 3 of 32. In tests, mostly of metals' grain boundaries, a new search in a cell of about twice the area changed the easiest direction's value by 0.15 eV on average (8% of the mean value), and by over 0.1 eV in 7 of 12, and the other direction's by 0.13 eV on average (6% of the mean value), and by over 0.1 eV in 3 of 11. One ordered boundary or interface at 0 K isn't a real one, which is more disordered and has many routes. In MoSi2 and WSi2 a defect's energy can converge slowly with the cell's size. So a weak binding's sign may differ at a lower coverage. ", "lab_check": "This sort missed its lab check, of activation energies along wires' interfaces. Differences between liners or caps were off by 0.39 eV, or 128% of their measured size. Real liners and caps are often amorphous, and ours are crystals.", "clean_interface": {"method": "r²SCAN", "surface_cells_of_wire_and_partner": [4, 9], "angle_between_their_shortest_lattice_vectors_deg": 0.1, "wire_strain_percent": 0, "partner_principal_strains_percent": [0.9, 0.6], "wire_thickness_A": 13.6, "partner_thickness_A": 9.6, "wire_atoms_in_a_full_layer": 12, "wire_atoms_added_at_the_interface": 0, "wires_outer_layers": [{"atoms": 12, "spacing_from_the_partners_first_layer_A": 2.34}], "pairs_across_the_interface": {"Mo-N": {"shortest_A": 3.6}, "Mo-Ti": {"shortest_A": 2.52, "within_3.77_A": {"pairs_per_nm2": 24.0, "mean_A": 3.26}}, "Si-N": {"shortest_A": 3.49}, "Si-Ti": {"shortest_A": 2.47, "within_3.25_A": {"pairs_per_nm2": 19.8, "mean_A": 2.66}}}, "work_of_separation_J_m2": 4.33, "work_of_parting_one_layer_within_the_wire_J_m2": 3.93, "found_by": "learned potentials' searches over translations and the number of the wire's formula units, with the lowest forms relaxed in r²SCAN. The orientation and termination were chosen, and the interface was kept sharp."}, "doubts": ["Some of these results are doubtful; see the notes after them."], "in_the_perfect_crystal": [{"defect": "S in place of Si, with one Si vacancy", "searched": {"PET-MAD": {"starts": 42, "forms": 12, "paths": 19}, "r²SCAN": {"forms": 3, "paths": 2, "further_tops_looked_at": 1}}, "forms": [{"form": "A", "S": {"neighbours_A": {"Mo": [2.46, 2.46, 2.47, 2.47]}, "next_atom_beyond_those_A": 2.86, "Voronoi_volume_A3": 15.5, "from_the_nearest_Si_site_A": 0.34, "Bader_charge_e": -0.9}, "emptiest_Si_site_before_it_was_emptied": {"neighbours_A": {"Si": [2.58, 2.63, 2.63, 2.63, 2.63, 3.2, 3.2, 3.2, 3.2], "Mo": [2.6, 2.6, 2.6, 2.6, 2.62]}, "next_atom_beyond_those_A": 4.11, "Voronoi_volume_A3": 13.4}, "nearest_atom_to_that_site_now_A": 2.23, "S_to_that_A": 2.23, "over_the_lowest_form_eV": {"r²SCAN": 0.0}}, {"form": "B", "S": {"neighbours_A": {"Mo": [2.45, 2.56, 2.56, 2.63, 2.71], "Si": [2.66, 2.67, 2.67, 2.82, 3.07, 3.07]}, "next_atom_beyond_those_A": 3.33, "Voronoi_volume_A3": 15.0, "from_the_nearest_Si_site_A": 0.15, "Bader_charge_e": -0.87}, "emptiest_Si_site_before_it_was_emptied": {"neighbours_A": {"Si": [2.58, 2.63, 2.63, 2.63, 2.63, 3.2, 3.2, 3.2, 3.2], "Mo": [2.6, 2.6, 2.6, 2.6, 2.62]}, "next_atom_beyond_those_A": 4.11, "Voronoi_volume_A3": 13.4}, "nearest_atom_to_that_site_now_A": 2.43, "S_to_that_A": 2.5, "over_the_lowest_form_eV": {"r²SCAN": 0.4}}, {"form": "C", "S": {"neighbours_A": {"Mo": [2.51, 2.51, 2.55, 2.55, 2.68], "Si": [2.6, 2.69, 2.69, 2.76, 2.76]}, "next_atom_beyond_those_A": 3.22, "Voronoi_volume_A3": 13.7, "from_the_nearest_Si_site_A": 0.09, "Bader_charge_e": -0.92}, "emptiest_Si_site_before_it_was_emptied": {"neighbours_A": {"Si": [2.58, 2.63, 2.63, 2.63, 2.63, 3.2, 3.2, 3.2, 3.2], "Mo": [2.6, 2.6, 2.6, 2.6, 2.62]}, "next_atom_beyond_those_A": 4.11, "Voronoi_volume_A3": 13.4}, "nearest_atom_to_that_site_now_A": 2.45, "S_to_that_A": 3.15, "over_the_lowest_form_eV": {"r²SCAN": 0.49}}], "main_hops": [{"hop": 1, "between_forms": ["B", "B"], "atoms_that_move_A": [["S", 2.37]], "S_at_the_top": {"neighbours_A": {"Mo": [2.32, 2.37, 2.62], "Si": [2.38, 2.49]}, "next_atom_beyond_those_A": 2.94, "Voronoi_volume_A3": 16.4, "Bader_charge_e": -0.92}, "top_over_its_two_ends_eV": {"r²SCAN": [0.71, 0.71]}, "top_over_the_lowest_form_eV": {"r²SCAN": 1.1}}, {"hop": 2, "between_forms": ["B", "C"], "atoms_that_move_A": [["Si", 2.46]], "Si_at_the_top": {"neighbours_A": {"Si": [2.36, 2.39], "Mo": [2.38, 2.39]}, "next_atom_beyond_those_A": 2.88, "Voronoi_volume_A3": 16.5, "Bader_charge_e": 0.03}, "top_over_its_two_ends_eV": {"r²SCAN": [0.75, 0.66]}, "top_over_the_lowest_form_eV": {"r²SCAN": 1.15}}], "lowest_route_in_any_direction": {"hops_in_a_repeat": 10, "repeat_A": 4.53, "highest_hop": 2, "migration_barrier_eV": {"r²SCAN": 1.15, "PBEsol": 1.12, "RPBE": 1.05}}}], "at_the_interface": [{"defect": "S in place of Si, with one Si vacancy", "searched": {"PET-MAD": {"starts": 178, "forms": 131, "paths": 259}, "r²SCAN": {"forms": 20, "paths": 12, "further_tops_looked_at": 13}}, "forms": [{"form": "A", "S": {"height_A": -0.58, "neighbours_A": {"Ti": [2.37, 2.46, 2.46], "Mo": [2.38, 2.39]}, "next_atom_beyond_those_A": 3.06, "Voronoi_volume_A3": 16.2, "from_the_nearest_Si_site_A": 0.98, "Bader_charge_e": -1.21}, "emptiest_Si_site_before_it_was_emptied": {"height_A": -1.41, "neighbours_A": {"Mo": [2.44, 2.6, 2.64, 2.64], "Si": [2.45, 2.56, 2.56, 2.57, 3.03, 3.03], "Ti": [2.47]}, "next_atom_beyond_those_A": 3.97, "Voronoi_volume_A3": 12.9}, "nearest_atom_to_that_site_now_A": 1.87, "S_to_that_A": 1.87, "over_the_lowest_form_eV": {"r²SCAN": 0.0}}, {"form": "B", "S": {"height_A": -0.73, "neighbours_A": {"Mo": [2.38, 2.38, 2.71], "Ti": [2.42, 2.55, 2.55]}, "next_atom_beyond_those_A": 3.26, "Voronoi_volume_A3": 16.1, "from_the_nearest_Si_site_A": 0.94, "Bader_charge_e": -1.27}, "emptiest_Si_site_before_it_was_emptied": {"height_A": -1.41, "neighbours_A": {"Mo": [2.44, 2.6, 2.64, 2.64], "Si": [2.45, 2.56, 2.56, 2.57, 3.03, 3.03], "Ti": [2.47]}, "next_atom_beyond_those_A": 3.97, "Voronoi_volume_A3": 12.9}, "nearest_atom_to_that_site_now_A": 1.8, "S_to_that_A": 1.8, "over_the_lowest_form_eV": {"r²SCAN": 0.01}}, {"form": "C", "S": {"height_A": -0.62, "neighbours_A": {"Ti": [2.35, 2.49, 2.49], "Mo": [2.36, 2.37]}, "next_atom_beyond_those_A": 2.96, "Voronoi_volume_A3": 16.1, "from_the_nearest_Si_site_A": 1.06, "Bader_charge_e": -1.16}, "emptiest_Si_site_before_it_was_emptied": {"height_A": -1.39, "neighbours_A": {"Mo": [2.46, 2.58, 2.62, 2.62], "Si": [2.46, 2.59, 2.59, 2.6, 3.04, 3.04], "Ti": [2.47]}, "next_atom_beyond_those_A": 3.96, "Voronoi_volume_A3": 13.1}, "nearest_atom_to_that_site_now_A": 1.8, "S_to_that_A": 1.8, "over_the_lowest_form_eV": {"r²SCAN": 0.24}}, {"form": "D", "S": {"height_A": -1.29, "neighbours_A": {"Ti": [2.35], "Mo": [2.44, 2.46, 2.46, 2.46], "Si": [2.61, 2.7, 2.74, 2.74]}, "next_atom_beyond_those_A": 3.12, "Voronoi_volume_A3": 12.9, "from_the_nearest_Si_site_A": 0.1, "Bader_charge_e": -1.05}, "emptiest_Si_site_before_it_was_emptied": {"height_A": -1.41, "neighbours_A": {"Mo": [2.44, 2.6, 2.64, 2.64], "Si": [2.45, 2.56, 2.56, 2.57, 3.03, 3.03], "Ti": [2.47]}, "next_atom_beyond_those_A": 3.97, "Voronoi_volume_A3": 12.9}, "nearest_atom_to_that_site_now_A": 2.27, "S_to_that_A": 5.21, "over_the_lowest_form_eV": {"r²SCAN": 0.26}}, {"form": "E", "S": {"height_A": -0.83, "neighbours_A": {"Ti": [2.48, 2.48], "Mo": [2.52, 2.52, 2.56, 3.0], "Si": [2.73, 2.85, 2.85, 2.93]}, "next_atom_beyond_those_A": 3.26, "Voronoi_volume_A3": 14.5, "from_the_nearest_Si_site_A": 0.25, "Bader_charge_e": -1.13}, "emptiest_Si_site_before_it_was_emptied": {"height_A": -1.39, "neighbours_A": {"Mo": [2.46, 2.58, 2.62, 2.62], "Si": [2.46, 2.59, 2.59, 2.6, 3.04, 3.04], "Ti": [2.47]}, "next_atom_beyond_those_A": 3.96, "Voronoi_volume_A3": 13.1}, "nearest_atom_to_that_site_now_A": 2.29, "S_to_that_A": 4.56, "over_the_lowest_form_eV": {"r²SCAN": 1.22}}], "main_hops": [{"hop": 1, "between_forms": ["C", "D"], "atoms_that_move_A": [["Si", 2.51], ["Si", 2.23], ["S", 1.78]], "S_at_the_top": {"height_A": -0.69, "neighbours_A": {"Ti": [2.25], "Mo": [2.26, 2.34], "Si": [2.32]}, "next_atom_beyond_those_A": 2.62, "Voronoi_volume_A3": 14.3, "Bader_charge_e": -1.24}, "top_over_its_two_ends_eV": {"r²SCAN": [2.34, 2.32]}, "top_over_the_lowest_form_eV": {"r²SCAN": 2.58}}, {"hop": 2, "between_forms": ["B", "E"], "atoms_that_move_A": [["Si", 2.66], ["Si", 2.41], ["Si", 2.38], ["S", 0.97]], "S_at_the_top": {"height_A": -0.86, "neighbours_A": {"Mo": [2.41, 2.49, 2.52, 2.9], "Ti": [2.48, 2.55], "Si": [2.72, 2.83, 2.84, 2.96]}, "next_atom_beyond_those_A": 3.1, "Voronoi_volume_A3": 14.1, "Bader_charge_e": -1.14}, "top_over_its_two_ends_eV": {"r²SCAN": [2.66, 1.45]}, "top_over_the_lowest_form_eV": {"r²SCAN": 2.67}}], "lowest_route_along_[-111]": {"hops_in_a_repeat": 14, "repeat_A": {"[-111]": 4.54, "the normal to [-111]": 7.84}, "highest_hop": 2, "migration_barrier_eV": {"r²SCAN": 2.67, "PBEsol": 2.38, "RPBE": 2.42}}, "lowest_route_along_the_normal_to_[-111]": {"hops_in_a_repeat": 14, "repeat_A": {"[-111]": 4.54, "the normal to [-111]": 7.84}, "highest_hop": 2, "migration_barrier_eV": {"r²SCAN": 2.67, "PBEsol": 2.38, "RPBE": 2.42}}}], "result": {"in the perfect crystal": {"migration_barrier_eV": {"r²SCAN": 1.15, "PBEsol": 1.12, "RPBE": 1.05}}, "along [-111]": {"migration_barrier_eV": {"r²SCAN": 2.67, "PBEsol": 2.38, "RPBE": 2.42}}, "along the normal to [-111]": {"migration_barrier_eV": {"r²SCAN": 2.67, "PBEsol": 2.38, "RPBE": 2.42}}, "segregation_energy_eV_negative_if_bound": {"r²SCAN": -1.94, "PBEsol": -1.73, "RPBE": -1.78}, "easiest_top_over_the_lowest_state_in_the_perfect_crystal_eV": {"r²SCAN": 0.73, "PBEsol": 0.65, "RPBE": 0.64}, "easiest_direction_less_the_perfect_crystal_eV": {"r²SCAN": 1.52, "PBEsol": 1.26, "RPBE": 1.37}, "agreement": "The methods agree on the sign. In r²SCAN, PBEsol and RPBE the migration barrier is higher along the interface. They span 0.26 eV, or 17% of the largest.", "with_the_segregation_energy_counted": {"about": "That difference plus the segregation energy is the change in the activation energy of the flux that this defect carries, while it's dilute and in equilibrium with the perfect crystal. A strongly bound one soon fills its sites, and then gains less. Another defect may carry more.", "easiest_direction_less_the_perfect_crystal_eV": {"r²SCAN": -0.42, "PBEsol": -0.47, "RPBE": -0.41}, "agreement": "The methods agree on the sign. In r²SCAN, PBEsol and RPBE that flux has a lower activation energy along the interface. They span 0.06 eV, or 13% of the largest."}, "log10_rates": {"about": "The common logarithm of (kT/h) exp(−E/kT), per second, with that migration barrier as E. The prefactor is assumed, and entropies and correlation are left out, so it may be off by a few powers of ten. It's for a defect that is already there.", "at_100_C": {"easiest direction": {"r²SCAN": -23.2, "PBEsol": -19.3, "RPBE": -19.8, "spread": 3.9}, "perfect crystal": {"r²SCAN": -2.6, "PBEsol": -2.2, "RPBE": -1.3, "spread": 1.3}}, "at_400_C": {"easiest direction": {"r²SCAN": -6.8, "PBEsol": -4.7, "RPBE": -5.0, "spread": 2.1}, "perfect crystal": {"r²SCAN": 4.5, "PBEsol": 4.8, "RPBE": 5.3, "spread": 0.8}}}}, "structures": {"of": "S in place of Si, with one Si vacancy, at the interface, relaxed in r²SCAN", "cell_A": [[9.0347, 0.0, 0.0], [4.4959, 7.8367, 0.0], [1.122, 0.6498, 23.1592]], "interface_at_z_A": 11.58, "symbols": "Mo Mo Mo Mo N N N N N N N N N Ti Ti Ti Ti Ti Ti Ti Ti Ti Si Si Si Si Si Si Si Si Mo Mo Mo Mo Mo Mo Mo Mo Mo Mo Mo Mo Mo Mo Mo Mo Mo Mo Mo Mo Ti Ti Ti Ti Ti Ti Ti Ti Ti N N N N N N N N N Ti Ti Ti Ti Ti Ti Ti Ti Ti N N N N N N N N N Ti Ti Ti Ti Ti Ti Ti Ti Ti Si Si Si Si Si Si Si Si Si Si Si Si Si Si Si Si Si Si Si Si Si Si Si Si Si Si Si Si Si Si Si Si Si Si Si Si Si Si S", "lowest_form_A": [[6.08, 7.78, 22.3], [10.6, 7.78, 22.23], [3.84, 3.87, 22.32], [8.34, 3.87, 22.3], [10.6, 6.02, 18.74], [7.62, 0.83, 18.73], [9.1, 3.43, 18.81], [4.58, 6.04, 18.8], [1.58, 0.82, 18.81], [3.08, 3.43, 18.8], [7.6, 6.05, 18.8], [4.58, 0.82, 18.74], [6.09, 3.43, 18.8], [9.11, 5.2, 19.95], [10.59, 7.78, 19.71], [7.58, 2.53, 19.94], [12.1, 5.19, 19.9], [13.57, 7.78, 19.94], [10.6, 2.55, 20.03], [6.1, 5.18, 20.01], [7.62, 7.78, 19.95], [4.6, 2.54, 19.9], [3.79, 1.31, 22.15], [10.63, 2.57, 22.5], [8.43, 1.29, 22.16], [6.06, 2.59, 22.18], [6.07, 5.16, 22.48], [12.87, 6.44, 22.18], [10.64, 5.1, 22.15], [8.3, 6.46, 22.19], [6.11, 5.17, 1.38], [10.6, 5.16, 1.34], [3.84, 1.23, 1.34], [8.34, 1.23, 1.38], [7.22, 3.18, 3.63], [2.71, 3.18, 3.64], [9.47, 7.1, 3.61], [4.95, 7.1, 3.62], [8.36, 1.22, 5.89], [3.84, 1.2, 5.88], [10.6, 5.13, 5.88], [6.1, 5.12, 5.89], [4.92, 7.04, 8.11], [9.45, 7.06, 8.13], [2.74, 3.16, 8.11], [7.23, 3.15, 8.19], [6.1, 4.97, 10.46], [10.61, 5.21, 10.4], [3.87, 1.16, 10.39], [8.34, 1.14, 10.37], [4.62, 2.61, 12.71], [6.09, 5.2, 12.96], [7.57, 7.78, 12.72], [7.58, 2.6, 12.75], [9.09, 5.17, 12.71], [10.6, 7.82, 12.67], [10.63, 2.63, 12.6], [12.14, 5.17, 12.71], [13.63, 7.8, 12.75], [6.1, 1.71, 13.87], [7.62, 4.32, 13.93], [9.1, 6.93, 13.84], [9.13, 1.72, 13.86], [10.61, 4.34, 13.87], [12.11, 6.93, 13.85], [3.08, 1.72, 13.86], [4.58, 4.31, 13.94], [6.09, 6.96, 13.92], [4.61, 0.83, 15.03], [6.09, 3.42, 15.12], [7.62, 6.07, 15.13], [7.6, 0.83, 15.04], [9.11, 3.45, 15.09], [10.61, 6.08, 15.03], [1.58, 0.85, 15.09], [3.09, 3.46, 15.08], [4.56, 6.07, 15.12], [10.6, 7.8, 16.29], [7.62, 2.57, 16.33], [9.11, 5.17, 16.33], [13.62, 7.81, 16.33], [10.61, 2.57, 16.33], [12.11, 5.17, 16.33], [7.58, 7.81, 16.33], [4.57, 2.57, 16.33], [6.09, 5.19, 16.37], [9.07, 6.91, 17.54], [6.1, 1.71, 17.54], [7.59, 4.31, 17.63], [12.12, 6.91, 17.53], [9.1, 1.69, 17.59], [10.61, 4.31, 17.57], [6.08, 6.92, 17.63], [3.09, 1.69, 17.58], [4.59, 4.31, 17.61], [8.36, 6.47, 1.31], [6.08, 7.76, 1.36], [3.83, 6.46, 1.36], [10.59, 7.76, 1.31], [6.1, 2.54, 1.36], [3.82, 3.84, 1.42], [1.6, 2.56, 1.43], [8.35, 3.85, 1.36], [9.49, 4.5, 3.64], [7.21, 5.79, 3.65], [4.98, 4.5, 3.66], [11.72, 5.79, 3.63], [7.24, 0.57, 3.64], [4.96, 1.86, 3.63], [2.73, 0.57, 3.63], [9.47, 1.86, 3.65], [10.62, 2.52, 5.91], [8.34, 3.82, 5.93], [6.11, 2.52, 5.91], [3.82, 3.81, 5.94], [12.88, 6.43, 5.92], [10.58, 7.72, 5.88], [8.35, 6.43, 5.9], [6.07, 7.72, 5.91], [2.69, 0.56, 8.17], [9.51, 1.83, 8.22], [7.26, 0.55, 8.11], [4.96, 1.84, 8.17], [4.96, 4.45, 8.23], [11.74, 5.76, 8.17], [9.52, 4.43, 8.22], [7.18, 5.78, 8.26], [8.32, 6.41, 10.45], [12.95, 6.41, 10.44], [10.63, 7.7, 10.18], [6.12, 2.46, 10.46], [3.65, 3.73, 10.48], [8.49, 3.72, 10.46], [10.62, 0.87, 11.0]], "top_of_the_easiest_route_A": [[6.08, 7.78, 22.3], [10.6, 7.78, 22.23], [3.84, 3.87, 22.32], [8.34, 3.87, 22.3], [10.6, 6.02, 18.74], [7.62, 0.83, 18.73], [9.1, 3.43, 18.81], [4.58, 6.04, 18.8], [1.58, 0.82, 18.81], [3.08, 3.43, 18.8], [7.6, 6.05, 18.8], [4.58, 0.82, 18.74], [6.09, 3.43, 18.8], [9.11, 5.2, 19.95], [10.59, 7.78, 19.71], [7.58, 2.53, 19.94], [12.1, 5.19, 19.9], [13.57, 7.78, 19.94], [10.6, 2.55, 20.03], [6.1, 5.18, 20.01], [7.62, 7.78, 19.95], [4.6, 2.54, 19.9], [3.79, 1.31, 22.15], [10.63, 2.57, 22.5], [8.43, 1.29, 22.16], [6.06, 2.59, 22.18], [6.07, 5.16, 22.48], [12.87, 6.44, 22.18], [10.64, 5.1, 22.15], [8.3, 6.46, 22.19], [6.08, 5.19, 1.38], [10.58, 5.18, 1.34], [3.82, 1.26, 1.34], [8.32, 1.25, 1.38], [7.17, 3.23, 3.62], [2.65, 3.23, 3.63], [9.42, 7.15, 3.61], [4.9, 7.15, 3.62], [8.27, 1.28, 5.88], [3.76, 1.27, 5.88], [10.52, 5.2, 5.87], [6.01, 5.2, 5.89], [4.86, 7.16, 8.16], [9.36, 7.15, 8.13], [2.58, 3.24, 8.08], [7.11, 3.27, 8.16], [5.76, 5.18, 10.44], [10.63, 5.17, 10.39], [3.73, 1.44, 10.39], [8.25, 1.21, 10.38], [4.63, 2.6, 12.74], [6.18, 5.18, 12.92], [7.62, 7.79, 12.7], [7.64, 2.54, 12.76], [9.19, 5.16, 12.78], [10.69, 7.76, 12.7], [10.66, 2.53, 12.67], [12.21, 5.18, 12.74], [13.66, 7.74, 12.76], [6.14, 1.69, 13.86], [7.67, 4.28, 13.91], [9.14, 6.91, 13.83], [9.15, 1.68, 13.88], [10.66, 4.28, 13.88], [12.17, 6.9, 13.9], [3.12, 1.68, 13.88], [4.64, 4.3, 13.93], [6.14, 6.93, 13.93], [4.64, 0.81, 15.04], [6.14, 3.41, 15.12], [7.65, 6.05, 15.11], [7.64, 0.81, 15.06], [9.13, 3.42, 15.1], [10.65, 6.05, 15.05], [1.62, 0.81, 15.09], [3.11, 3.42, 15.09], [4.61, 6.04, 15.13], [10.62, 7.78, 16.3], [7.64, 2.56, 16.34], [9.13, 5.16, 16.34], [13.64, 7.79, 16.34], [10.64, 2.55, 16.34], [12.13, 5.15, 16.34], [7.6, 7.79, 16.33], [4.6, 2.56, 16.33], [6.12, 5.17, 16.37], [9.09, 6.9, 17.54], [6.11, 1.7, 17.54], [7.6, 4.3, 17.63], [12.13, 6.91, 17.54], [9.12, 1.68, 17.59], [10.62, 4.3, 17.58], [6.09, 6.9, 17.63], [3.1, 1.69, 17.58], [4.6, 4.3, 17.62], [8.33, 6.5, 1.3], [6.05, 7.79, 1.35], [3.8, 6.49, 1.35], [10.56, 7.79, 1.3], [6.07, 2.57, 1.35], [3.79, 3.86, 1.41], [1.58, 2.58, 1.42], [8.32, 3.88, 1.35], [9.44, 4.55, 3.62], [7.16, 5.84, 3.63], [4.93, 4.55, 3.64], [11.66, 5.84, 3.62], [7.18, 0.62, 3.64], [4.91, 1.91, 3.63], [2.68, 0.62, 3.62], [9.41, 1.92, 3.64], [10.55, 2.59, 5.91], [8.26, 3.89, 5.9], [6.03, 2.6, 5.92], [3.74, 3.88, 5.87], [12.79, 6.52, 5.9], [10.5, 7.8, 5.91], [8.27, 6.51, 5.88], [5.99, 7.81, 5.91], [2.63, 0.64, 8.22], [9.33, 1.92, 8.12], [7.12, 0.64, 8.16], [4.87, 1.95, 8.17], [4.86, 4.56, 8.11], [11.64, 5.85, 8.16], [9.42, 4.52, 8.15], [7.05, 5.91, 8.18], [8.19, 5.24, 10.22], [6.05, 7.87, 10.53], [12.69, 6.66, 10.49], [10.33, 7.8, 10.27], [6.18, 2.56, 10.5], [10.3, 2.63, 10.19], [3.66, 3.82, 10.72]]}, "notes_on_the_results": {"doubts": ["For S in place of Si, with one Si vacancy, at the interface: its highest hop along [-111] moves 4 atoms at once, by 8.4 Å in all, in a cell only 9.0 Å wide, so its barrier may depend on that width.", "For S in place of Si, with one Si vacancy, at the interface: its highest hop along the normal to [-111] moves 4 atoms at once, by 8.4 Å in all, in a cell only 9.0 Å wide, so its barrier may depend on that width."]}, "run_times": ["search for forms and paths on the learned potential PET-MAD, 2 runs (134 atoms): 49 to 1,137 s each on 16 vCPUs (AMD EPYC 9755, Intel Xeon).", "r²SCAN relaxations of forms, paths and saddles in the DFT code, 33 runs (80 to 134 atoms): 64 to 5,546 s each on 8 vCPUs (AMD EPYC, AMD EPYC 9755, Intel Xeon).", "search for forms and paths on the learned potential PET-MAD, 18 runs (80 to 134 atoms): 2 to 889 s each on 8 vCPUs (AMD EPYC, AMD EPYC 9755, Intel Xeon).", "r²SCAN relaxations of forms, paths and saddles in the DFT code, 21 runs (134 atoms): 10 to 50 s each on one H100.", "force constants on the learned potential PET-MAD, from which DFT's optimiser starts, 18 runs (134 atoms): 42 to 68 s each on 8 vCPUs (AMD EPYC, AMD EPYC 9755).", "r²SCAN single point, with a search for lower electronic states, in the DFT code, 9 runs (134 to 432 atoms): 36 to 69 s each on one H100.", "PBEsol stresses of the perfect crystal, for its lattice, in the DFT code (3 atoms): 20 s on 16 vCPUs (AMD EPYC).", "PBEsol single point, with a search for lower electronic states, in the DFT code, 5 runs (134 to 432 atoms): 21 to 38 s each on one H100.", "RPBE stresses of the perfect crystal, for its lattice, in the DFT code (3 atoms): 19 s on 16 vCPUs (AMD EPYC).", "RPBE single point, with a search for lower electronic states, in the DFT code, 5 runs (134 to 432 atoms): 21 to 32 s each on one H100.", "r²SCAN single point, with a search for lower electronic states, in the DFT code (135 atoms): 41 s on one H200.", "PBEsol single point, with a search for lower electronic states, in the DFT code (135 atoms): 19 s on one H200.", "RPBE single point, with a search for lower electronic states, in the DFT code (135 atoms): 23 s on one H200.", "r²SCAN single point, with a search for lower electronic states, in the DFT code, 8 runs (80 to 81 atoms): 231 to 1,384 s each on 8 vCPUs (AMD EPYC, Intel Xeon).", "PBEsol single point, with a search for lower electronic states, in the DFT code, 6 runs (80 to 81 atoms): 78 to 331 s each on 8 vCPUs (AMD EPYC, Intel Xeon).", "RPBE single point, with a search for lower electronic states, in the DFT code, 6 runs (80 to 81 atoms): 89 to 334 s each on 8 vCPUs (AMD EPYC, Intel Xeon).", "r²SCAN relaxation (80 atoms): 58 s on 8 vCPUs (AMD EPYC).", "rev-vdW-DF2 stresses of the perfect crystal, for its lattice, in the DFT code (3 atoms): 36 s on 16 vCPUs (Intel Xeon).", "rev-vdW-DF2 single point, with a search for lower electronic states, in the DFT code, 2 runs (80 to 81 atoms): 112 to 144 s each on 8 vCPUs (AMD EPYC, Intel Xeon).", "r²SCAN relaxation (431 atoms): 15 s on one H100.", "rev-vdW-DF2 single point, with a search for lower electronic states, in the DFT code, 2 runs (431 to 432 atoms): 26 to 34 s each on one H100."]}